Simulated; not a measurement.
{"series": "Core-level shifts of the host's atoms around a guest on a site of Si next to Y on a site of Hf in hafnon, HfSiO₄", "what_changes": "the guest and the charge, and with them at times the shape or the kind of site", "about": "These values are gathered from the members' own records, and the series may have further members that aren't given here. A pair of members is compared in the methods that have both. The methods disagree on it if two put it in opposite orders, each by more than any stated margin, and it's otherwise too close to tell if one is within that margin. Signs are counted likewise. A percentage is null where the mean size is within the margin. Agreement between methods doesn't show that they're right.", "quantities": [{"quantity": "the O 1s shift of any O that is bonded to H, or else of the defect's own O, or else of the one whose bonds it changes most, or if our count of bonds finds none, of the one within 5.5 Å that has the largest initial-state shift, against its own site in the perfect crystal (or, if it's on none, the mean of the sites), in eV", "methods_and_checks": ["Each is a ΔSCF shift in VASP, with a whole core hole, on r²SCAN's structure in a cell of 180 sites, and is positive for a higher binding energy. A small v is a vacancy. This method missed its lab check: r²SCAN's shifts of hosts' atoms were a mean 56% off those measured for the same bonds at surfaces, at interfaces and in films, mostly too large at charged defects and too small at neutral ones, and its shifts of guests were 89% off. That of Si–H in silicon had the wrong sign, and no metal's line was checked."], "members": [{"member": "P_Si–Y_Hf(-2)", "note": "The O is on or near a site of its own, 1.5 Å from the nearest part of the defect, and has 1 P at 1.57 Å, 1 Y at 2.25 Å and 1 Hf at 2.26 Å.", "r²SCAN": -0.53, "HSE06": -0.55, "PBEsol": -0.54}, {"member": "P_Si–Y_Hf(0)", "note": "The O is on or near a site of its own, 1.5 Å from the nearest part of the defect, and has 1 P at 1.53 Å, 1 Hf at 2.21 Å and 1 Y at 2.43 Å. Another O's initial-state shift in r²SCAN is the other way, -0.48 eV against this one's +0.68.", "r²SCAN": 0.92, "HSE06": 0.92, "PBEsol": 0.86}], "agreement": {"margin": 0.1, "all methods": {"on_each_member's_sign": {"agree": 2, "disagree": 0}, "on_each_pair's_order": {"agree": 1, "disagree": 0}}, "HSE06 against r²SCAN": {"on_each_member's_sign": {"agree": 2, "disagree": 0}, "on_each_pair's_order": {"agree": 1, "disagree": 0}, "mean_difference": -0.01, "mean_absolute_difference_as_percent_of_the_mean_size": 1.4, "mean_absolute_difference_in_changes_between_members_as_percent_of_their_mean_size": 1.4}, "PBEsol against r²SCAN": {"on_each_member's_sign": {"agree": 2, "disagree": 0}, "on_each_pair's_order": {"agree": 1, "disagree": 0}, "mean_difference": -0.035, "mean_absolute_difference_as_percent_of_the_mean_size": 4.8, "mean_absolute_difference_in_changes_between_members_as_percent_of_their_mean_size": 3.4}}}]}